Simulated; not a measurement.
{"material": "Pnnm OsSb₂(110) on I-4 BPO₄(100)", "family": "junctions of semiconductors and insulators", "design": {"substrate": "BPO4", "film": "OsSb2", "fit": 1}, "method": "One abrupt interface between two stoichiometric slabs in vacuum, at 0 K, with the film strained to the substrate. Indices are on the axes of each space group's standard setting. Each crystal was relaxed beforehand in r²SCAN+rVV10 in VASP. The learned potential PET-MAD ranked its faces and endings, and with D3 chose the arrangement, and but for magnetic metals and some other magnets set the film's thinning and inner displacements and each slab's far face, which DFT holds as they are. r²SCAN+rVV10 in our DFT code (PAW, 480 eV, dipole correction) relaxed up to 6 Å on each side of the interface, and the same atoms of each slab alone, for up to three pairs of endings. The values are those of the pair with the highest work of separation less the cost of its two cuts, which is the potential's less what the bare slabs gain in DFT. Band edges are those of the unstrained bulk crystals in HSE06, plus any spin–orbit shift from r²SCAN in VASP, lined up by the atoms' potentials in each slab's middle, and followed to the interface along any field there.", "check_against_measurements": {"summary": "The valence offsets were compared with published measurements on 103 pairs, whatever face was measured, and the conduction offsets on 40, many of them derived from measured gaps. They were 0.91 and 0.93 eV off (root mean square). Half of the valence offsets were within 0.38 eV, but 19 missed by over 1 eV, and the worst by 3.9 eV. Sorted afterwards, those with a face that is said to be made neutral by a partly filled plane, or with a warning of a field, did no better than predicting no change, and those with a gap of over 6 eV were about 1.2 eV off. The work and the dipole are unchecked. About a fifth of the library was added after this comparison: most of its magnets, ordered alloys and semimetals, every crystal of over 24 atoms, and those with Pr, Nd or a noble gas.", "properties": {"valence offset": {"bar": "missed, with a mean error in a change of 0.92 eV, against a bar of 0.35 and 1.76 for predicting no change", "least_change_taken_as_resolved": "0.95 eV"}, "conduction offset": {"bar": "missed, with a mean error in a change of 0.70 eV, against a bar of 0.35 and 1.42 for predicting no change", "least_change_taken_as_resolved": "0.95 eV"}}}, "known_limit": "Our DFT code often warns that a k-mesh, which is shifted off Γ, lacks the crystal's symmetry. For 107 bulk crystals with that warning, the HSE06 gaps were within 0.1 eV of VASP's. Its effect on the slabs is untested.", "warnings": ["Nothing tests how far the two crystals would react in time, or whether this interface could be grown. Other faces, endings or oxygen contents can give very different values."], "caution": "Some of these results are doubtful; see the notes after them.", "substrate": {"formula": "BPO4", "space_group": "I-4", "lattice_lengths_A": [4.308, 4.308, 6.648], "face": "(100)", "cells_in_the_ending": 1, "outer_planes_before_relaxing": "O, O at 0.5 Å, BP at 1.1 Å, O at 1.7 Å (the cut goes through a plane of O₂, and leaves it partly filled, with O)", "on_the_relaxed_bare_face": "each element's outermost atom lies at a depth of 0.0 Å for O, 1.0 Å for P and 1.5 Å for B", "hse06_gap_eV": 9.64, "r2scan_rvv10_gap_without_spin_orbit_coupling_eV": 8.28, "spin_orbit_coupling_included": false, "bare_ionisation_energy_eV": 11.68, "bare_electron_affinity_eV": 2.04}, "film": {"formula": "OsSb2", "space_group": "Pnnm", "lattice_lengths_A": [5.95, 6.703, 3.226], "face": "(110)", "cells_in_the_ending": 1, "outer_planes_before_relaxing": "Sb, Sb at 1.3 Å, Os₂ at 2.0 Å, Sb at 2.8 Å", "on_the_relaxed_bare_face": "each element's outermost atom lies at a depth of 0.0 Å for Sb and 1.5 Å for Os", "note": "The lattice lengths are the unstrained crystal's, and the bare levels the strained film's.", "hse06_gap_eV": 0.88, "r2scan_rvv10_gap_without_spin_orbit_coupling_eV": 0.51, "spin_orbit_coupling_included": true, "bare_ionisation_energy_eV": 5.13, "bare_electron_affinity_eV": 4.24}, "fit": "2 cells of OsSb₂(110) on 2 of BPO₄(100), with [001] along [001], in 57.3 Å² and 168 atoms; the film is strained by +3.1% and −3.9% in the plane and +0.8% along its normal", "values": {"valence_offset_eV": 6.54, "conduction_offset_eV": -2.21, "work_of_separation_J_per_m2": 0.18, "shortest_distance_across_A": 2.86, "interface_dipole_eV": -0.01, "alignment": "straddling (type I), with the lower conduction edge in OsSb₂ and the higher valence edge in OsSb₂"}, "standard_errors": {}, "definitions": {"valence_offset_eV": "The film's valence edge less the substrate's.", "conduction_offset_eV": "The film's conduction edge less the substrate's.", "work_of_separation_J_per_m2": "The energy to part the interface into two relaxed slabs, with the film still strained.", "shortest_distance_across_A": "The shortest distance between an atom of the substrate and one of the film.", "interface_dipole_eV": "How far joining raises the film's levels against the substrate's, from where a common vacuum level puts them."}, "search": ["the learned potential PET-MAD, with D3's dispersion, relaxed 32 placings, and has a work of separation of 0.45 J/m² for this one", "BPO₄ ends, before relaxing and in one cell of its face, in O, O at 0.5 Å, BP at 1.1 Å, O at 1.7 Å (the cut goes through a plane of O₂, and leaves it partly filled, with O)", "OsSb₂ ends, before relaxing and in one cell of its face, in Sb, Sb at 1.3 Å, Os₂ at 2.0 Å, Sb at 2.8 Å"], "other_endings": [], "bonding": "shortest distance across 2.86 Å (Sb–O, the film's atom first); contacts within 1.17 times their covalent radii and 0.7 Å of both atoms' shortest: none", "structure": {"cell_A": [[0.0, 6.648, 0.0], [-8.617, 0.0, 0.0], [0.0, 0.0, 56.0]], "symbols": "O O B P O O O O B P O O O O B P O O O O B P O O O O B P O O O O B P O O O O B P O O O O B P O O O O B P O O O O B P O O O O B P O O O O B P O O O O B P O O O O B P O O O O B P O O O O B P O O O O B P O O O O B P O O Sb Sb Os Os Sb Sb Sb Sb Os Os Sb Sb Sb Sb Os Os Sb Sb Sb Sb Os Os Sb Sb Sb Sb Os Os Sb Sb Sb Sb Os Os Sb Sb Sb Sb Os Os Sb Sb Sb Sb Os Os Sb Sb Sb Sb Os Os Sb Sb Sb Sb Os Os Sb Sb", "substrate_atoms": 108, "positions_from_the_learned_potential_A": [[-1.54, 2.58, 6.51], [-3.38, 0.88, 7.12], [-4.22, 0.28, 8.01], [-2.15, 1.77, 7.55], [-1.19, 0.65, 8.21], [-3.72, 5.86, 8.74], [-2.75, 2.47, 8.82], [-1.12, 4.14, 9.23], [-2.16, 3.3, 9.82], [-4.33, 4.97, 9.86], [-3.19, 4.14, 10.45], [-1.53, 2.51, 10.89], [-0.62, 5.83, 10.98], [-3.27, 0.82, 11.39], [-4.31, 0.0, 12.02], [-2.15, 1.67, 12.01], [-1.04, 0.82, 12.64], [-3.69, 5.83, 13.06], [-2.77, 2.51, 13.13], [-1.11, 4.14, 13.55], [-2.15, 3.32, 14.17], [-4.31, 4.99, 14.17], [-3.2, 4.14, 14.79], [-1.53, 2.51, 15.21], [-0.62, 5.83, 15.29], [-3.27, 0.82, 15.71], [-4.31, 0.0, 16.33], [-2.15, 1.66, 16.33], [-1.04, 0.82, 16.95], [-3.69, 5.83, 17.37], [-2.77, 2.51, 17.44], [-1.11, 4.14, 17.86], [-2.15, 3.32, 18.48], [-4.31, 4.99, 18.48], [-3.2, 4.14, 19.1], [-1.53, 2.51, 19.52], [-0.62, 5.83, 19.59], [-3.27, 0.82, 20.02], [-4.31, 0.0, 20.61], [-2.15, 1.66, 20.63], [-1.04, 0.81, 21.27], [-3.68, 5.83, 21.68], [-2.78, 2.49, 21.76], [-1.11, 4.13, 22.18], [-2.15, 3.3, 22.79], [-4.28, 4.96, 22.77], [-3.18, 4.13, 23.43], [-1.54, 2.47, 23.83], [-0.6, 5.82, 23.91], [-3.11, 0.63, 24.43], [-4.4, 0.24, 24.64], [-2.13, 1.72, 25.04], [-0.91, 0.85, 25.52], [-2.71, 2.54, 26.11], [-5.85, 2.58, 6.51], [-7.69, 0.88, 7.12], [-8.53, 0.28, 8.01], [-6.46, 1.77, 7.55], [-5.5, 0.65, 8.21], [-8.03, 5.86, 8.74], [-7.06, 2.47, 8.82], [-5.43, 4.14, 9.23], [-6.47, 3.3, 9.82], [-0.02, 4.97, 9.86], [-7.5, 4.14, 10.45], [-5.84, 2.51, 10.89], [-4.93, 5.83, 10.98], [-7.58, 0.82, 11.39], [-0.0, 0.0, 12.02], [-6.46, 1.67, 12.01], [-5.35, 0.82, 12.64], [-8.0, 5.83, 13.06], [-7.08, 2.51, 13.13], [-5.42, 4.14, 13.55], [-6.46, 3.32, 14.17], [-8.62, 4.99, 14.17], [-7.5, 4.14, 14.79], [-5.84, 2.51, 15.21], [-4.93, 5.83, 15.29], [-7.58, 0.82, 15.71], [0.0, 0.0, 16.33], [-6.46, 1.66, 16.33], [-5.35, 0.82, 16.95], [-8.0, 5.83, 17.37], [-7.08, 2.51, 17.44], [-5.42, 4.14, 17.86], [-6.46, 3.32, 18.48], [0.0, 4.99, 18.48], [-7.5, 4.14, 19.1], [-5.84, 2.51, 19.52], [-4.93, 5.83, 19.59], [-7.58, 0.82, 20.02], [-0.0, 0.0, 20.61], [-6.46, 1.66, 20.63], [-5.35, 0.81, 21.27], [-7.99, 5.83, 21.68], [-7.08, 2.5, 21.77], [-5.42, 4.13, 22.2], [-6.46, 3.29, 22.81], [-8.59, 4.96, 22.76], [-7.5, 4.14, 23.43], [-5.87, 2.48, 23.86], [-4.89, 5.82, 23.93], [-7.41, 0.62, 24.41], [-0.07, 0.22, 24.62], [-6.48, 1.74, 25.08], [-5.23, 0.87, 25.52], [-7.1, 2.49, 26.16], [-2.6, 2.44, 49.49], [-6.69, 4.11, 48.63], [-8.61, 2.44, 47.89], [-4.19, 4.1, 47.94], [-1.77, 4.1, 46.95], [-4.72, 2.44, 45.9], [-7.53, 2.44, 45.46], [-1.87, 4.11, 44.19], [-3.74, 2.44, 43.38], [-8.04, 4.1, 43.38], [-5.6, 4.09, 42.57], [-8.55, 2.44, 41.34], [-2.72, 2.44, 40.94], [-5.67, 4.11, 39.71], [-7.53, 2.44, 38.9], [-3.22, 4.1, 38.9], [-0.78, 4.09, 38.08], [-3.73, 2.44, 36.85], [-6.51, 2.44, 36.46], [-0.85, 4.11, 35.23], [-2.71, 2.44, 34.41], [-7.02, 4.1, 34.41], [-4.58, 4.09, 33.6], [-7.56, 2.44, 32.34], [-1.73, 2.44, 31.89], [-4.69, 4.09, 30.85], [-6.5, 2.45, 29.93], [-2.26, 4.11, 29.85], [-8.38, 4.1, 29.13], [-3.76, 2.44, 28.32], [-2.6, 5.77, 49.49], [-6.69, 0.78, 48.63], [-8.61, 5.76, 47.89], [-4.19, 0.78, 47.94], [-1.77, 0.78, 46.95], [-4.72, 5.77, 45.9], [-7.53, 5.76, 45.46], [-1.87, 0.79, 44.19], [-3.74, 5.76, 43.38], [-8.04, 0.78, 43.38], [-5.6, 0.76, 42.57], [-8.55, 5.77, 41.34], [-2.72, 5.76, 40.94], [-5.67, 0.79, 39.71], [-7.53, 5.76, 38.9], [-3.22, 0.78, 38.9], [-0.78, 0.76, 38.08], [-3.73, 5.77, 36.85], [-6.51, 5.76, 36.46], [-0.85, 0.79, 35.23], [-2.71, 5.76, 34.41], [-7.02, 0.78, 34.41], [-4.58, 0.76, 33.6], [-7.54, 5.76, 32.33], [-1.72, 5.76, 31.9], [-4.7, 0.79, 30.84], [-6.44, 5.75, 29.89], [-2.26, 0.76, 29.85], [-8.37, 0.77, 29.15], [-3.87, 5.75, 28.32]], "relaxed_positions_A": [[-1.54, 2.58, 6.51], [-3.38, 0.88, 7.12], [-4.22, 0.28, 8.01], [-2.15, 1.77, 7.55], [-1.19, 0.65, 8.21], [-3.72, 5.86, 8.74], [-2.75, 2.47, 8.82], [-1.12, 4.14, 9.23], [-2.16, 3.3, 9.82], [-4.33, 4.97, 9.86], [-3.19, 4.14, 10.45], [-1.53, 2.51, 10.89], [-0.62, 5.83, 10.98], [-3.27, 0.82, 11.39], [-4.31, 0.0, 12.02], [-2.15, 1.67, 12.01], [-1.04, 0.82, 12.64], [-3.69, 5.83, 13.06], [-2.77, 2.51, 13.13], [-1.11, 4.14, 13.55], [-2.15, 3.32, 14.17], [-4.31, 4.99, 14.17], [-3.2, 4.14, 14.79], [-1.53, 2.51, 15.21], [-0.62, 5.83, 15.29], [-3.27, 0.82, 15.71], [-4.31, 0.0, 16.33], [-2.15, 1.66, 16.33], [-1.04, 0.82, 16.95], [-3.69, 5.83, 17.37], [-2.77, 2.51, 17.44], [-1.11, 4.14, 17.86], [-2.15, 3.32, 18.48], [-4.31, 4.99, 18.48], [-3.2, 4.14, 19.1], [-1.53, 2.51, 19.52], [-0.62, 5.83, 19.59], [-3.27, 0.82, 20.02], [-4.31, 0.0, 20.64], [-2.15, 1.66, 20.64], [-1.04, 0.82, 21.26], [-3.68, 5.84, 21.69], [-2.78, 2.52, 21.74], [-1.1, 4.15, 22.18], [-2.13, 3.3, 22.81], [-4.27, 4.97, 22.81], [-3.16, 4.14, 23.43], [-1.51, 2.44, 23.76], [-0.58, 5.84, 23.92], [-3.07, 0.63, 24.45], [-4.35, 0.26, 24.69], [-2.09, 1.77, 25.05], [-0.87, 0.9, 25.51], [-2.68, 2.65, 26.04], [-5.85, 2.58, 6.51], [-7.69, 0.88, 7.12], [-8.53, 0.28, 8.01], [-6.46, 1.77, 7.55], [-5.5, 0.65, 8.21], [-8.03, 5.86, 8.74], [-7.06, 2.47, 8.82], [-5.43, 4.14, 9.23], [-6.47, 3.3, 9.82], [-0.02, 4.97, 9.86], [-7.5, 4.14, 10.45], [-5.84, 2.51, 10.89], [-4.93, 5.83, 10.98], [-7.58, 0.82, 11.39], [-0.0, 0.0, 12.02], [-6.46, 1.67, 12.01], [-5.35, 0.82, 12.64], [-8.0, 5.83, 13.06], [-7.08, 2.51, 13.13], [-5.42, 4.14, 13.55], [-6.46, 3.32, 14.17], [-8.62, 4.99, 14.17], [-7.5, 4.14, 14.79], [-5.84, 2.51, 15.21], [-4.93, 5.83, 15.29], [-7.58, 0.82, 15.71], [0.0, 0.0, 16.33], [-6.46, 1.66, 16.33], [-5.35, 0.82, 16.95], [-8.0, 5.83, 17.37], [-7.08, 2.51, 17.44], [-5.42, 4.14, 17.86], [-6.46, 3.32, 18.48], [0.0, 4.99, 18.48], [-7.5, 4.14, 19.1], [-5.84, 2.51, 19.52], [-4.93, 5.83, 19.59], [-7.58, 0.82, 20.02], [0.0, 0.0, 20.63], [-6.46, 1.67, 20.64], [-5.35, 0.82, 21.26], [-7.98, 5.84, 21.68], [-7.08, 2.52, 21.75], [-5.41, 4.15, 22.22], [-6.45, 3.3, 22.83], [-8.58, 4.97, 22.78], [-7.48, 4.14, 23.43], [-5.85, 2.46, 23.81], [-4.86, 5.84, 23.95], [-7.37, 0.59, 24.43], [-0.04, 0.25, 24.65], [-6.45, 1.76, 25.08], [-5.19, 0.92, 25.53], [-7.1, 2.57, 26.09], [-2.8, 2.45, 49.62], [-6.89, 4.11, 48.76], [-8.81, 2.45, 48.02], [-4.39, 4.11, 48.07], [-1.97, 4.11, 47.08], [-4.92, 2.45, 46.03], [-7.73, 2.45, 45.59], [-2.07, 4.12, 44.33], [-3.94, 2.45, 43.51], [-8.24, 4.11, 43.51], [-5.8, 4.1, 42.7], [-8.75, 2.45, 41.47], [-2.92, 2.44, 41.07], [-5.86, 4.12, 39.84], [-7.73, 2.45, 39.03], [-3.42, 4.11, 39.03], [-0.98, 4.1, 38.21], [-3.93, 2.45, 36.98], [-6.71, 2.44, 36.59], [-1.05, 4.12, 35.36], [-2.91, 2.45, 34.54], [-7.22, 4.11, 34.54], [-4.78, 4.1, 33.73], [-7.72, 2.44, 32.47], [-1.9, 2.44, 32.06], [-4.85, 4.12, 30.99], [-6.62, 2.44, 30.08], [-2.43, 4.1, 30.02], [-8.53, 4.1, 29.24], [-4.05, 2.45, 28.54], [-2.8, 5.77, 49.62], [-6.89, 0.79, 48.76], [-8.81, 5.77, 48.02], [-4.39, 0.79, 48.07], [-1.97, 0.79, 47.08], [-4.92, 5.77, 46.03], [-7.73, 5.77, 45.59], [-2.07, 0.8, 44.33], [-3.94, 5.77, 43.51], [-8.24, 0.78, 43.51], [-5.8, 0.77, 42.7], [-8.75, 5.77, 41.47], [-2.92, 5.77, 41.07], [-5.86, 0.8, 39.84], [-7.73, 5.77, 39.03], [-3.42, 0.78, 39.03], [-0.98, 0.77, 38.21], [-3.93, 5.77, 36.98], [-6.71, 5.77, 36.59], [-1.05, 0.8, 35.36], [-2.91, 5.77, 34.54], [-7.22, 0.78, 34.54], [-4.78, 0.77, 33.73], [-7.72, 5.77, 32.46], [-1.9, 5.77, 32.05], [-4.85, 0.77, 30.99], [-6.61, 5.77, 30.03], [-2.43, 0.79, 30.01], [-8.54, 0.79, 29.25], [-3.97, 5.76, 28.43]], "largest_force_eV_per_A": 0.074}, "notes_on_the_results": {"warnings": ["BPO₄'s bare levels, and so the dipole, are those of its partly filled plane, and may be far from a real surface's. So may the line-up, where the crystals hardly bond.", "Alone, the slab of OsSb₂ has states deep in its gap, as a face that isn't fully reconstructed does. Its bare levels, the dipole and the work may therefore be far from a real surface's, and so may the line-up where the crystals hardly bond.", "The joined cell has next to no gap in r²SCAN, so the offsets depend on how the states there are filled.", "The joined cell has rearranged, moving an atom of Sb in OsSb₂ by 1.3 Å, and another search could end elsewhere."]}, "run_times": ["structure search with the learned potential PET-MAD and D3 (168 atoms): 623 s on 16 vCPUs (AMD EPYC).", "r²SCAN+rVV10 potentials and edges of a bulk crystal in our DFT code, 2 runs (6 atoms): 4 to 7 s each on 16 vCPUs (AMD EPYC).", "HSE06 band edges of a bulk crystal in our DFT code, 2 runs (6 atoms): 7 to 11 s each on 16 vCPUs (AMD EPYC).", "r²SCAN+rVV10 relaxation of a slab in our DFT code, 3 runs (60 to 168 atoms): 79 to 1,431 s each on 16 vCPUs (Intel Xeon).", "r²SCAN+rVV10 single point of a slab in our DFT code, 3 runs (60 to 168 atoms): 113 to 498 s each on 16 vCPUs (Intel Xeon)."]}